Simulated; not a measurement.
{"material": "amorphous Si₁₆Te₅₇.₁Se₂₆.₉", "family": "chalcogenide glasses", "design": {"Ge": 0, "As": 0, "Sb": 0, "Si": 16, "Ga": 0, "chalcogens": {"Te": 68, "Se": 32}}, "nominal_atomic_percent": {"Si": 16, "Te": 57.12, "Se": 26.88}, "method": "One small cell of this glass, which a learned potential quenched from the melt. r²SCAN-D3 in the DFT code relaxed the atoms without spin, in a cell whose volume the potential had set, and HSE06 was run on the result. A gap lies between a cell's highest filled and lowest empty levels at Γ. The gap without tail states leaves about four orbitals per hundred atoms out of each band. The formation energy is from the elements' crystals, with no correction. The quench is many orders of magnitude faster than any real melt's, and the glass has no hydrogen or pores, so a deposited film may be denser or lighter. This composition may crystallise or unmix when it is really melted. In tests r²SCAN-D3 lowered the potential's resting cells by 20 to 75 meV/atom, so the potential's structures are approximate.", "check_against_measurements": "None of these values has been checked against measurements.", "atoms_in_the_cell": {"Se": 22, "Si": 13, "Te": 46}, "shows_crystalline_order": false, "formation_energy_ev_per_atom": -0.073, "r2scan_gap_ev": 0.182, "r2scan_gap_without_tail_states_ev": 1.307, "hse06_gap_ev": 0.276, "hse06_gap_without_tail_states_ev": 1.697, "relaxation": {"converged": true, "steps": 30, "energy_change_ev": -3.237, "largest_force_left_ev_per_angstrom": 0.042}, "structure_from_the_learned_potential": {"cubic_cell_side_angstrom": 14.198, "positions_angstrom": {"Se": [[3.887, 13.645, 12.384], [10.806, 7.051, 3.159], [0.468, 10.336, 12.722], [2.824, 10.961, 9.949], [1.156, 2.19, 9.653], [2.199, 1.259, 6.099], [13.725, 9.1, 9.332], [13.112, 2.992, 13.966], [4.649, 3.153, 11.144], [2.62, 10.349, 13.729], [8.306, 3.443, 10.222], [7.333, 14.039, 10.73], [13.746, 1.896, 3.361], [12.952, 2.018, 6.675], [2.133, 7.391, 10.965], [10.784, 13.675, 3.048], [13.91, 7.849, 1.35], [0.182, 13.15, 8.294], [13.76, 8.883, 4.972], [11.632, 10.576, 2.74], [5.954, 10.812, 12.028], [13.995, 12.67, 4.781]], "Si": [[0.219, 1.745, 1.162], [0.604, 1.13, 7.708], [9.741, 8.976, 6.669], [0.25, 6.959, 9.74], [6.102, 13.06, 12.418], [13.048, 13.918, 3.091], [1.26, 9.492, 10.756], [7.922, 1.804, 11.777], [12.555, 8.52, 3.057], [6.267, 4.506, 10.261], [12.599, 10.844, 4.792], [6.494, 10.688, 5.739], [3.736, 11.386, 12.009]], "Te": [[10.124, 1.534, 12.987], [0.669, 5.734, 7.567], [9.601, 5.379, 13.899], [4.132, 9.933, 6.09], [8.231, 8.895, 8.731], [5.418, 6.132, 13.839], [8.581, 5.411, 7.055], [2.538, 2.553, 0.649], [10.409, 6.933, 10.09], [0.787, 4.405, 12.9], [10.358, 10.974, 11.298], [5.654, 5.161, 7.902], [7.185, 13.63, 0.432], [7.644, 6.666, 1.199], [3.866, 0.965, 2.521], [4.817, 13.882, 8.311], [5.71, 9.376, 1.941], [3.135, 12.982, 6.341], [14.095, 13.473, 0.83], [7.257, 11.435, 8.051], [9.327, 2.947, 1.046], [0.548, 5.818, 2.705], [11.157, 6.863, 6.816], [11.403, 2.498, 8.665], [12.223, 4.903, 3.497], [6.517, 12.718, 4.218], [3.512, 7.703, 2.465], [9.745, 1.694, 4.295], [10.866, 14.177, 9.765], [6.434, 6.783, 11.365], [2.653, 4.149, 8.73], [10.094, 8.395, 12.411], [4.293, 6.929, 4.989], [8.63, 0.278, 6.424], [4.463, 11.784, 2.578], [5.439, 3.146, 3.352], [6.042, 2.521, 13.305], [11.047, 11.162, 6.755], [3.369, 4.232, 4.789], [8.472, 11.192, 0.767], [13.427, 13.65, 10.607], [10.851, 12.002, 13.776], [8.1, 8.988, 4.717], [6.28, 1.62, 6.999], [8.356, 4.436, 4.522], [12.845, 5.594, 11.143]]}}, "structure_relaxed_by_dft": {"cubic_cell_side_angstrom": 14.198, "positions_angstrom": {"Se": [[3.561, 13.54, 12.325], [11.029, 6.777, 3.023], [0.337, 10.152, 12.562], [2.724, 10.82, 9.839], [0.608, 2.296, 9.817], [1.54, 1.351, 6.115], [13.717, 8.938, 9.151], [13.222, 2.832, 13.502], [4.707, 3.371, 11.59], [2.523, 10.038, 13.525], [8.411, 3.453, 10.808], [7.165, 0.032, 11.224], [13.878, 1.712, 2.96], [12.513, 1.895, 6.719], [2.16, 7.237, 10.844], [10.924, 13.475, 2.549], [14.088, 7.352, 1.071], [14.172, 13.153, 8.53], [14.01, 8.698, 4.695], [11.76, 10.162, 2.453], [5.825, 10.874, 11.975], [14.161, 12.514, 4.335]], "Si": [[0.33, 1.617, 0.75], [0.138, 1.159, 7.892], [9.961, 9.151, 6.624], [0.236, 6.809, 9.663], [5.788, 13.062, 12.653], [13.108, 13.721, 2.663], [1.205, 9.313, 10.638], [7.807, 1.9, 12.404], [12.822, 8.168, 2.794], [6.361, 4.528, 10.548], [12.808, 10.653, 4.429], [6.761, 10.903, 5.839], [3.583, 11.291, 11.897]], "Te": [[9.69, 1.344, 14.011], [0.821, 5.663, 7.502], [9.585, 5.534, 13.715], [4.333, 10.164, 5.865], [8.794, 9.327, 8.871], [5.594, 6.979, 13.676], [8.917, 5.617, 7.253], [2.659, 2.413, 0.304], [10.335, 7.006, 10.442], [0.861, 4.475, 12.796], [11.156, 11.2, 11.25], [5.671, 4.679, 8.156], [6.555, 13.186, 0.85], [8.034, 7.331, 0.806], [3.529, 0.663, 2.346], [4.736, 0.363, 8.571], [5.124, 9.659, 1.628], [3.153, 13.619, 6.541], [0.137, 13.321, 0.456], [7.397, 11.648, 8.146], [8.966, 3.527, 1.377], [0.52, 5.422, 2.607], [11.264, 6.991, 6.674], [10.917, 2.644, 8.564], [12.135, 4.441, 2.945], [6.705, 13.047, 4.519], [3.591, 7.522, 2.435], [9.563, 1.915, 4.406], [10.547, 0.25, 9.864], [6.432, 7.016, 11.068], [2.402, 3.862, 8.825], [10.686, 8.764, 12.496], [5.029, 6.443, 4.589], [8.698, 14.146, 6.203], [3.99, 11.461, 3.489], [5.318, 2.292, 3.571], [6.061, 3.053, 13.79], [11.434, 11.185, 6.463], [3.669, 4.134, 4.876], [8.465, 11.245, 0.384], [13.087, 13.837, 10.748], [10.933, 12.347, 13.897], [8.171, 9.055, 4.828], [6.612, 2.021, 7.445], [8.194, 4.31, 4.917], [12.82, 5.639, 11.247]]}}, "run_times": ["a learned potential's quench at 0.5 K/ps in LAMMPS, 4 melts to a run, 4 runs (399 to 401 atoms): 5,799 to 6,095 s each on 4 vCPUs (AMD EPYC).", "a learned potential's quench of 6 small cells in LAMMPS (81 atoms): 254 s on 4 vCPUs (AMD EPYC).", "r²SCAN-D3 relaxation, 6 runs (79 to 82 atoms): 278 to 534 s each on 16 vCPUs (AMD EPYC).", "r²SCAN-D3 single point, 6 runs (79 to 82 atoms): 10 to 19 s each on 16 vCPUs (AMD EPYC).", "HSE06 single point, 6 runs (79 to 82 atoms): 35 to 66 s each on 16 vCPUs (AMD EPYC)."]}